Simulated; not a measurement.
{"series": "Adsorption of the radicals CH3, NH2, OH and F on bare tetragonal SrTiO₃(001), TiO₂-ended", "what_changes": "the element", "about": "These values are gathered from the members' own records, and the series may have further members that aren't given here. A pair of members is compared in the methods that have both. The methods disagree on it if two put it in opposite orders, each by more than any stated margin, and it's otherwise too close to tell if one is within that margin. Signs are counted likewise. A percentage is null where the mean size is within the margin. Agreement between methods doesn't show that they're right.", "quantities": [{"quantity": "adsorption energy, in eV", "methods_and_checks": ["Plane-wave PAW DFT, with one adsorbate in a periodic slab's cell. A learned potential proposed the poses, r²SCAN+rVV10 relaxed the best, and the other functionals took its lowest structure, which they relaxed again on metals and left as it was elsewhere, so another form may be lower in them. Each value is for the lowest structure found in which the adsorbate stays whole, counted from the clean slab and the free adsorbate, and is negative for binding. A member that reacted in every start, or in effect in its lowest structure, is missing. Reactions weren't searched for and no barrier was calculated, so a member with no remark on a lower product may be only metastable too. Members can also differ in their cell, as each one's coverage shows, and unlike surfaces in their slab's thickness and in how fully they're ended."], "members": [{"member": "NH2", "note": "0.8 per nm²; N bonded to the surface's Ti at 2.12 Å; its class is unchecked against measurements", "r²SCAN+rVV10": -1.2, "rev-vdW-DF2": -1.23, "RPBE-D3": -1.08, "HSE06-D3": -1.14, "ωB97M-V": -1.08}, {"member": "OH", "note": "0.8 per nm²; O bonded to the surface's Ti at 1.81 Å; this state may have a partly filled band, so its energy may depend more than usual on the coverage; its class is unchecked against measurements; its own record has a doubt", "r²SCAN+rVV10": -2.05, "rev-vdW-DF2": -2.39, "RPBE-D3": -2.18, "HSE06-D3": -1.33}, {"member": "F", "note": "0.8 per nm²; F bonded to the surface's Ti at 1.77 Å; this state may have a partly filled band, so its energy may depend more than usual on the coverage; its class is unchecked against measurements; its own record has a doubt", "r²SCAN+rVV10": -3.45, "rev-vdW-DF2": -3.81, "RPBE-D3": -3.55, "HSE06-D3": -2.62}], "agreement": {"margin": 0.05, "all methods": {"on_each_member's_sign": {"agree": 3, "disagree": 0}, "on_each_pair's_order": {"agree": 3, "disagree": 0}}, "rev-vdW-DF2 against r²SCAN+rVV10": {"on_each_member's_sign": {"agree": 3, "disagree": 0}, "on_each_pair's_order": {"agree": 3, "disagree": 0}, "mean_difference": -0.243, "mean_absolute_difference_as_percent_of_the_mean_size": 10.9, "mean_absolute_difference_in_changes_between_members_as_percent_of_their_mean_size": 14.7}, "RPBE-D3 against r²SCAN+rVV10": {"on_each_member's_sign": {"agree": 3, "disagree": 0}, "on_each_pair's_order": {"agree": 3, "disagree": 0}, "mean_difference": -0.0367, "mean_absolute_difference_as_percent_of_the_mean_size": 5.2, "mean_absolute_difference_in_changes_between_members_as_percent_of_their_mean_size": 11.1}, "HSE06-D3 against r²SCAN+rVV10": {"on_each_member's_sign": {"agree": 3, "disagree": 0}, "on_each_pair's_order": {"agree": 3, "disagree": 0}, "mean_difference": 0.537, "mean_absolute_difference_as_percent_of_the_mean_size": 24.0, "mean_absolute_difference_in_changes_between_members_as_percent_of_their_mean_size": 34.2}}}]}